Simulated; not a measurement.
{"capacitor": "A film of wurtzite Al₀.₆₇Sc₀.₃₃N (0001), 8 cation planes thick, at the polar bulk's lattice, between Ta-ended TaN(111) electrodes, polarised upwards, with one N moved from the film's outermost layer into the electrode at the bottom face", "model": "It's a periodic stack at 0 K, which starts as one domain with abrupt, coherent interfaces, though the search may move their outermost anions. One slab of the electrode joins the film's top to the next image's bottom, which shorts the capacitor. The cell's area is 55.3 Å², each plane has 6 of the film's cations, and the electrodes are strained onto it. The alloy is one ordered arrangement, with the same composition in every layer, and its rarer cations in zigzag chains of neighbours across the film, so its gap can differ from a random alloy's. Unless a change is named, the film starts stoichiometric, in whole bilayers. Polarisation is counted from the flat, layered form's, so it points to the metal-polar face.", "method": "Plane-wave PAW DFT in VASP 6.6.1 at 520 eV, with 3 irreducible k-points, Gaussian smearing of 0.15 eV and no spin. For each face the learned potential PET-MAD proposed structures, from a basin-hopping search of the registry and the outermost atoms' places, at one orientation of the electrode. Where it found several low ones, they were ranked by three DFT steps each, in a film of 6 cation planes whose middle was held as in the bulk. The whole stack's atoms and its third cell vector were then relaxed in r²SCAN+rVV10, with PET-MAD proposing the steps. Every other method is a single point on that structure. In that relaxed stack PET-MAD tried 6 anions to take and 24 places for the atom. After three DFT steps its best starts had 0.00 eV and 0.17 eV over the one that was relaxed in r²SCAN+rVV10, as a neutral cell. The defect repeats every 55 Å² (1.8×10¹⁴ cm⁻²), with its nearest image 5.6 Å away. A defect can trade electrons with the electrodes, and a charged one is then a sheet of charge, which can cost more than a dilute one would. No atom enters or leaves the cell. Where atoms took each other's sites, the defect is given where it ended. The emptied site is carried with the cation planes beside it. The bands' shifts are those of the electrostatic potential at the cations. A barrier is the distance from the Fermi level to the film's band edge, extrapolated to its outermost cations along the straight line of the electrostatic potential at its middle's atoms, whose slope is the field. In a polar (001) fluorite that line is fitted with a tail from each face, which falls to 31% a plane, so its field is the one that the middle would have without the faces' distortions. r²SCAN+rVV10's edges are those of a crystal that repeats the film's middle, on a Γ-centred mesh and without spin–orbit coupling. A layer's offset is null where it lacks a fifth or more of the bulk's anions.", "known_errors": "These energies have no measured values to be checked against. Faces of nearly the same energy can have very different barriers, and the search can miss a lower one. Between HfO₂, Hf₀.₅Zr₀.₅O₂ and ZrO₂ on one electrode, beyond the usual shift between those films, 30% of the barriers differed by over 0.25 eV (14% of their mean), and the worst by 2.5 eV, which can reverse the change on switching. So such a difference may come from the face that was found, and not from the film or electrode.", "numerical_checks": "The relaxation took 6 DFT points, and left a largest force of 0.040 eV/Å. A single point with spin ended with no moment over 0.05 µB.", "doubts": ["The electrode is strained by up to 5.4%.", "Some of these results are doubtful; see the notes after them."], "the_film's_bulk": {"lattice": "stress-free", "atoms_in_its_cell": 12, "that_cell's_r²SCAN+rVV10_edges_A": [5.636, 5.657, 4.96], "angles_deg": [90.0, 90.0, 119.9], "gaps_eV": {"r²SCAN+rVV10": 3.28, "PBEsol": 2.8, "LDA": 2.75, "RPBE": 2.94, "TASK": 3.93, "HSE06": 4.2}, "the_polar_phase's_r²SCAN+rVV10_polarisation_across_the_film_uC_per_cm2": 106.3, "its_PBEsol_optical_permittivity": 5.7}, "the_electrodes": {"crystal": "rock-salt TaN", "face": "Ta-ended TaN(111)", "r²SCAN+rVV10_bulk_a_b_c_A": [4.387, 4.387, 4.387], "principal_strains_to_fit_the_film_percent": [5.4, 4.9], "atomic_planes": 7, "atoms_in_its_first_plane": {"Ta": 6}}, "energy_to_make_it_eV": {"r²SCAN+rVV10": 1.16, "PBEsol": 1.05, "LDA": 0.92, "RPBE": 1.56, "the_methods_agree_in_sign": "yes", "PBEsol_on_a_finer_k-mesh": 1.03}, "without_the_defect": {"outcome": "It stays polar, with 97% of the bulk's polarisation across its middle.", "r²SCAN+rVV10_barriers_at_the_bottom_and_top_eV": {"for_electrons": [0.95, 0.45], "for_holes": [2.19, 2.69]}, "r²SCAN+rVV10_upward_field_MV_per_cm": -2.9}, "r²SCAN+rVV10_surroundings": {"the_emptied_site": {"height_above_the_bottom_cation_plane_A": -0.48, "its_nearest_atoms_before_A": "Al 1.87; Al 1.87; Ta 2.04; Sc 2.07; N 2.98; N 2.98", "and_after_A": "Al 1.77; Al 1.83; Ta 1.92; Sc 1.95; N 2.86; N 2.87"}, "the_moved_or_added_atom": {"height_above_the_bottom_cation_plane_A": -3.71, "its_nearest_atoms_A": "Ta 2.11; Ta 2.12; Ta 2.12; Ta 2.19; Ta 2.22; N 2.60; N 2.67; N 2.98", "Bader_charge_e": -1.69, "depth_past_the_electrode's_first_plane_of_metal_A": 1.31}, "electrons_that_the_electrode's_own_atoms_gain_at_the_bottom_and_top_by_Bader": [-0.95, 0.05], "cation_planes_from_the_bottom": {"height_A": [0.0, 2.47, 4.92, 7.39, 9.85, 12.32, 14.78, 17.21], "cations'_offset_above_their_layer's_anions_A": [0.36, 0.46, 0.47, 0.47, 0.47, 0.47, 0.47, 0.44], "that_offset_in_the_bulk_A": [0.5, 0.5, 0.5, 0.5, 0.5, 0.5, 0.5, 0.5], "states_at_the_Fermi_level_per_eV_and_cation": [0.036, 0.0033, 0.00043, 7.9e-05, 0.00017, 0.0011, 0.0075, 0.032], "cations'_mean_Bader_charge_e": [2.0, 2.23, 2.23, 2.23, 2.23, 2.23, 2.22, 1.68], "that_offset_without_the_defect_A": [0.45, 0.49, 0.48, 0.48, 0.48, 0.49, 0.49, 0.47], "the_defect's_shift_of_the_bands_against_the_Fermi_level_eV": [0.02, 0.02, 0.06, 0.02, -0.05, -0.08, -0.09, -0.01]}}, "r²SCAN+rVV10_structure": {"formula": "Sc16N66Al32Ta24", "cell_A": [[5.636, 0.0, 0.0], [0.0, 9.81, 0.0], [1.196, -1.593, 29.108]], "only_these_atoms_are_printed": "those within 4.5 Å of the defect", "the_emptied_site_x_y_z_A": [1.93, 6.65, -0.48], "atoms_x_y_z_A": "Ta 0.87 4.72 -7.26; Ta 0.89 1.78 -7.17; N 4.49 4.92 -6.22; N 4.58 1.67 -6.00; N 1.82 0.07 -5.95; N 2.06 3.12 -5.92; N 4.86 8.65 -5.81; Ta 0.02 3.47 -5.04; Ta 2.71 4.87 -4.84; Ta 0.10 0.18 -4.42; Ta 2.96 1.54 -4.40; N 0.94 8.03 -3.80; N 0.81 5.07 -3.78; N 3.72 6.49 -3.73; N 0.96 2.10 -3.71; N 3.62 9.38 -3.69; N 3.80 3.48 -3.66; Ta 1.85 3.56 -2.47; Ta 4.90 2.07 -2.44; Ta 4.81 8.02 -2.43; Ta 1.91 6.55 -2.40; Ta 2.05 9.39 -2.35; Ta 4.78 5.04 -2.33; N 0.06 0.13 -2.27; N 1.86 3.14 -0.47; N 4.62 1.88 -0.44; N 4.73 8.10 -0.37; N 2.17 0.00 -0.29; N 4.81 4.92 -0.17; Sc 0.02 0.09 -0.12; Al 0.14 6.58 -0.07; Al 2.91 8.05 -0.05; Sc 2.76 4.96 0.05; Al 0.06 3.29 0.09; Al 2.89 1.70 0.11; N 0.26 6.68 1.84; N 3.00 7.93 1.85; N 2.75 4.87 2.24; Sc 2.04 9.74 2.37; Sc 4.86 4.93 2.37; Al 4.80 8.10 2.41; Al 1.96 6.56 2.55"}, "notes_on_the_results": {"doubts": ["In this stack, the bottom electrode's plane 2, counted from the film, rearranged, with atoms 0.9 Å (rms) from its crystal's sites.", "In the capacitor that it's compared with, the bottom electrode's plane 2, counted from the film, rearranged, with atoms 0.8 Å (rms) from its crystal's sites.", "In the capacitor that it's compared with, in PBEsol and LDA a band edge at a face is within 0.3 eV of the Fermi level or past it, which may pin those methods there."]}, "run_times": ["r²SCAN+rVV10 relaxation of the film's bulk crystal in VASP (12 atoms): 1,844 s on 32 vCPUs (AMD EPYC).", "r²SCAN+rVV10, PBEsol, LDA, RPBE, TASK band edges of the film's bulk crystal in VASP (12 atoms): 82 s on 32 vCPUs (Intel Xeon).", "HSE06 band edges of the film's bulk crystal in VASP (12 atoms): 927 s on 32 vCPUs (AMD EPYC).", "r²SCAN+rVV10 Berry phases and PBEsol optical permittivity of the film's bulk crystal in VASP (12 atoms): 672 s on 32 vCPUs (AMD EPYC).", "r²SCAN+rVV10 relaxation of an electrode's bulk crystal in VASP (8 atoms): 528 s on 16 vCPUs (AMD EPYC).", "search for an interface's structure with the learned potential PET-MAD, 2 runs (90 atoms): 377 to 562 s each on 32 vCPUs (AMD EPYC).", "first relaxation of a capacitor with the learned potential PET-MAD, 3 runs (114 to 138 atoms): 15 to 16 s each on 8 vCPUs (Intel Xeon).", "r²SCAN+rVV10 relaxation of a capacitor in VASP, with steps from PET-MAD, 6 runs (114 to 138 atoms): 1,174 to 4,366 s each on 32 vCPUs (AMD EPYC).", "search for a defect's site with the learned potential PET-MAD (138 atoms): 168 s on 32 vCPUs (Intel Xeon).", "r²SCAN+rVV10 single point of a capacitor in VASP, with Bader charges by critic2, 2 runs (138 atoms): 598 to 606 s each on 32 vCPUs (AMD EPYC).", "PBEsol, LDA, RPBE single points of a capacitor in VASP, 2 runs (138 atoms): 908 to 1,111 s each on 32 vCPUs (AMD EPYC).", "PBEsol single point of a capacitor in VASP, 2 runs (138 atoms): 775 to 1,137 s each on 32 vCPUs (Intel Xeon).", "r²SCAN+rVV10 single point of a capacitor with spin in VASP, 2 runs (138 atoms): 1,520 to 1,761 s each on 32 vCPUs (AMD EPYC).", "TASK single point of a capacitor in VASP (138 atoms): 931 s on 32 vCPUs (AMD EPYC).", "r²SCAN+rVV10 band edges and Berry phase of a crystal that repeats the film's middle in VASP (12 atoms): 222 s on 32 vCPUs (AMD EPYC)."]}